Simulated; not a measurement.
{"formula": "La7Pd5In6Ge3", "space_group": "P-6", "property": "Bader charges", "method": {"name": "r²SCAN, with Bader's analysis of the density", "program": "our DFT code", "known_error": "In our tests on over 100 crystals, our DFT code's and VASP's mean charges of an element differed by 0.01 e in the median, and by about 0.3 e at most, in perchlorates, where our DFT code's match a calculation with all the electrons."}, "notes": ["Sites are numbered by element in the order of the structure's list, and are given only where an element's atoms differ by 0.05 e or more.", "A Bader charge is not an oxidation state: in a salt it's usually smaller, and in an alloy it also counts how the atoms share the space.", "Our own script averages the atoms' charges, and gives any maximum of the density on a bond between two like atoms of a non-metal or metalloid to those atoms.", "Electrons between the atoms, as in an electride, count as an atom's unless the density has a maximum there."], "values": {"mean_charges_e": {"La": 1.46, "Pd": -1.08, "In": -0.29, "Ge": -1.01}, "charges_of_unlike_sites_e": {"La1": 1.58, "La2": 1.43, "La3": 1.45}, "mean_basin_volumes_Å3": {"La": 23.5, "Pd": 23.8, "In": 26.8, "Ge": 24.7}}, "structure": {"cell": {"a": 11.805, "c": 4.295}, "sites": [["La", "1a", 0, 0, 0], ["La", "3j", 0.0739, 0.3816, 0], ["La", "3j", 0.3793, 0.3004, 0], ["Pd", "1c", "1/3", "2/3", 0], ["Pd", "1e", "2/3", "1/3", 0], ["Pd", "3k", 0.2509, 0.0866, 0.5], ["In", "3k", 0.1654, 0.6459, 0.5], ["In", "3k", 0.5175, 0.169, 0.5], ["Ge", "3k", 0.0838, 0.8426, 0.5]], "relaxed_in": "r²SCAN", "starting_structure": "a guess, made by putting other elements into another crystal's structure, and relaxing or resizing it with learned potentials"}, "ground_state": {"method": "r²SCAN", "program": "our DFT code", "energy_above_hull_meV_per_atom": 0, "magnetic_order": "none"}, "run_times": {"this_property": ["Our DFT code, r²SCAN single point with Bader charges (21 atoms, 300 k-points): 32 s on 16 vCPUs (AMD EPYC)."]}}